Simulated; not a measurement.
{"material": "P4/mmm FePd(100) on F-43m ZnPo(110)", "family": "metals on semiconductors and insulators", "design": {"substrate": "ZnPo", "film": "FePd", "fit": 1}, "method": "Our DFT code. r²SCAN+rVV10 with PAW at 480 eV and a dipole correction, on two stoichiometric slabs that meet at one interface, in vacuum. A metal's slab is about 12 Å thick, and another's about 18 to 22 Å, or less in the densest crystals. The learned potential PET-MAD, with D3, thins the strained film, relaxes each slab's far face, and searches the placings of a few stored endings. It moves a magnetic metal, and some other magnets, only as a whole, and those thin as a usual metal does. For up to three pairs of endings, DFT then relaxes up to 6 Å on each side of the interface, with the rest of the film rigid, and the same atoms of each slab alone. The values are those of the pair with the highest work of separation less the cost of its two cuts, which is the potential's less what the bare slabs gain in DFT. Band edges are the unstrained bulk crystals' in HSE06, plus spin–orbit shifts from r²SCAN in VASP where an element is as heavy as Cu (in a magnet, only with Se, Br, Te or I). They are lined up by the atoms' potentials in each slab's middle, and followed to the interface along any field there. Where a metal's carriers enter r²SCAN's own bands, they are read just behind the relaxed atoms. The crystals were relaxed once beforehand in VASP's r²SCAN+rVV10, and PET-MAD ranked their faces.", "check_against_measurements": {"summary": "The barriers were compared with published measurements on 249 pairs, whatever face was measured and with a pair's two barriers related by its measured gap, and were 0.45 eV off for electrons and 0.53 for holes (root mean square), with the largest misses on wide gaps. Their differences between two substrates under one metal beat predicting none, though for electrons only narrowly without the gaps of over 5 eV, but those between two metals on one substrate didn't: they were 0.44 eV off against 0.38, though 70% of those measured at 0.2 eV or more had the right sign. The works were compared with those of 62 pairs, mostly from liquid drops on ceramics or glass and then raised by 28% (the median by which the solid metals' calculated surface energies exceed their liquids' measured surface tensions), and were 0.76 J/m² too high on average, most of all on nitrides, SiC and diamond, and their differences were worse than predicting none (1.04 against 0.54 J/m²). The dipole is unchecked. Where two metals' barriers were calculated to differ by 0.65 eV or more, the measured difference was typically a third of that, so a ranking of metals is the calculation's, and may not hold in real contacts. The 25 electron barriers that were calculated at 0.6 eV or less, with 1.5 eV or more for holes, were 0.5 eV too low on average. About a fifth of the library was added after this comparison: most of its magnets, ordered alloys and semimetals, every crystal of over 24 atoms, and those with Pr, Nd or a noble gas. Eleven electron barriers with those metals, seven of them Cr's, were then 0.77 eV off, or 0.43 without Cr on BN, which was 2.2 eV too low. Three more were stopped unfinished.", "properties": {"electron barrier": {"bar": "missed, with an error in a change of substrate of 0.63 eV, against a bar of 0.40 and 1.31 for predicting no change", "least_change_taken_as_resolved": "0.65 eV"}, "hole barrier": {"bar": "missed, with an error in a change of substrate of 0.80 eV, against a bar of 0.40 and 1.71 for predicting no change", "least_change_taken_as_resolved": "0.8 eV"}}, "failed": {"a barrier's change between two metals on one substrate": "an error of 0.44 eV, against a bar of 0.40 and 0.38 for predicting no change", "work of separation": "an error in a change of 1.04 J/m², against a bar of 0.45 and 0.54 for predicting no change"}}, "known_limit": "Against measurements of liquid metals on crystals with a gap, this method's works of separation did worse than predicting no change. They are those of ideal, clean faces, and can be many times the measured ones, above all on diamond, SiC and nitrides.", "no_result": "ZnPo has no gap in HSE06 with spin–orbit coupling.", "run_times": ["structure search with the learned potential PET-MAD and D3 (50 atoms): 59 s on 16 vCPUs (Intel Xeon).", "r²SCAN+rVV10 potentials and edges of a bulk crystal in our DFT code (2 atoms): 3 s on 16 vCPUs (AMD EPYC).", "HSE06 band edges of a bulk crystal in our DFT code (2 atoms): 11 s on 16 vCPUs (AMD EPYC)."]}